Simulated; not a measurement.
{"formula": "Zr2TaMo3", "space_group": "R-3m", "property": "plasma frequency and Fermi velocity", "method": {"name": "r²SCAN", "program": "The DFT code and BoltzTraP2 26.3.1", "known_error": "In our tests on 28 metals, its plasma frequencies missed the measured ones by 13% in the median and were mostly too high, most of all in the magnets Fe and FeSn, at 1.7 and 2.6 times the measured."}, "notes": ["BoltzTraP2 interpolated the bands from 189 irreducible k-points. The sums over the Fermi surface are at 300 K, without spin–orbit coupling. The plasma frequency is Drude's, unscreened. All electrons are taken to have one mean free path λ, which isn't calculated. Correlations that make electrons heavier are left out."], "values": {"plasma_frequency_eV": 4.53, "rms_fermi_velocity_1e5_m_per_s": 4.91, "resistivity_times_mean_free_path_1e-16_ohm_m2": 13.0, "lowest_plasma_frequency_eV": 4.0, "highest_plasma_frequency_eV": 4.78, "resistivity_times_mean_free_path_along_best_axis_1e-16_ohm_m2": 11.9, "resistivity_times_mean_free_path_along_worst_axis_1e-16_ohm_m2": 15.8}, "structure": {"cell": {"a": 5.369, "c": 13.501}, "sites": [["Zr", "6c", 0, 0, 0.3759], ["Ta", "3a", 0, 0, 0], ["Mo", "9d", 0.5, 0, 0.5]], "relaxed_in": "r²SCAN", "starting_structure": "a guess, made by putting other elements into another crystal's structure, and relaxing or resizing it with learned potentials"}, "ground_state": {"method": "r²SCAN", "program": "dft", "energy_above_hull_meV_per_atom": 0, "magnetic_order": "none"}, "notes_on_the_results": {"notes": ["The plasma frequency is 4.78 eV in the ab plane and 4.00 along c, with a root mean square of 4.53. On their own k-mesh, these sums have 0.61 states per eV and atom at the Fermi level.", "The resistivity times λ is 11.9 × 10⁻¹⁶ Ω m² in the ab plane and 15.8 along c, with a harmonic mean of 13.0."]}, "run_times": {"this_property": ["r²SCAN single point with band energies, 2 runs (6 atoms, 432 k-points): 12 s (bands at 85 k-points) and 13 s (bands at 189 k-points) on 4 vCPUs (AMD EPYC).", "r²SCAN single point with band energies (6 atoms, 432 k-points, bands at 320 k-points): 12 s on 16 vCPUs (AMD EPYC).", "BoltzTraP2, band interpolation and Boltzmann transport, 2 runs (6 atoms, 8 bands): 8 s (85 irreducible k-points) and 9 s (189 irreducible k-points) on 4 vCPUs (Intel Xeon).", "Together these used 6.0 vCPU-minutes."]}}